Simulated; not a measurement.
{"formula": "RaZr(AsO4)2", "space_group": "C2/m", "property": "Bader charges", "method": {"name": "r²SCAN, with Bader's analysis of the density", "program": "our DFT code", "known_error": "In our tests on over 100 crystals, our DFT code's and VASP's mean charges of an element differed by 0.01 e in the median, and by about 0.3 e at most, in perchlorates, where our DFT code's match a calculation with all the electrons."}, "notes": ["A Bader charge is not an oxidation state: in a salt it's usually smaller, and in an alloy it also counts how the atoms share the space.", "Our own script averages the atoms' charges, and gives any maximum of the density on a bond between two like atoms of a non-metal or metalloid to those atoms.", "The values leave out spin–orbit coupling.", "The remaining notes are on the crystal's structure and ground state.", "Nearly all the compounds of Ra from which the hull is built are copies of like elements' compounds, so a missing competing phase is likelier than usual.", "The gap in r²SCAN is typically 20 to 30% too narrow, by our tests."], "values": {"mean_charges_e": {"Ra": 1.75, "Zr": 2.78, "As": 2.86, "O": -1.28}, "mean_basin_volumes_Å3": {"Ra": 29.9, "Zr": 10.0, "As": 7.9, "O": 17.2}}, "structure": {"cell": {"a": 8.748, "b": 5.59, "c": 8.175, "beta": 93.78}, "sites": [["Ra", "2a", 0, 0, 0], ["Zr", "2c", 0, 0, 0.5], ["As", "4i", 0.3681, 0, 0.7136], ["O", "4i", 0.2295, 0, 0.5615], ["O", "4i", 0.3112, 0, 0.9033], ["O", "8j", 0.0223, 0.2536, 0.3126]], "relaxed_in": "r²SCAN", "starting_structure": "a guess, made by putting other elements into another crystal's structure, with its cell estimated from like compounds, by learned potentials and a fit to DFT's volumes"}, "ground_state": {"method": "r²SCAN", "program": "our DFT code", "energy_above_hull_meV_per_atom": 0, "magnetic_order": "none"}, "notes_on_the_results": {"notes": ["The basins leave out 3% of the cell, where the density is under 0.001 electrons per bohr³."]}, "run_times": {"this_property": ["Our DFT code, r²SCAN single point with Bader charges (12 atoms, 196 k-points): 62 s on 4 vCPUs (Intel Xeon)."]}}